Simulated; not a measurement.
{"formula": "Pb(HF)2(AsF6)2", "space_group": "P-1", "property": "effective masses", "method": {"name": "r²SCAN+rVV10 without spin–orbit coupling or phonons, as the bare bands' conductivity masses, averaged over each edge's carriers at 300 K", "program": "The DFT code and BoltzTraP2 26.3.1"}, "notes": ["A carrier's mass is the harmonic mean over directions.", "The distance to the next band is the least at one k-point, among the states within 0.1 eV of the edge.", "Spin–orbit coupling on its heavy atoms can change the masses markedly.", "Coordinates of k are in the reciprocal axes of the conventional cell.", "The remaining notes are on the crystal's structure and ground state.", "Without spin–orbit coupling, the gap in r²SCAN+rVV10 of a halide of Tl or Pb is typically about 10% too narrow.", "With spin–orbit coupling a gap in r²SCAN+rVV10 is usually too narrow, so it needn't be nearer the real one than the gap without."], "caution": "Some of these results are doubtful; see the notes after them.", "values": {"electron_mass_mₑ": 1.9, "electron_masses_by_direction_mₑ": {"at 7° from [111]": 1.1, "at 31° from the normal to the bc plane": 1.7, "at 14° from [01−1]": 12}, "electron_density_of_states_mass_mₑ": 2.6, "effective_density_of_conduction_states_at_300_K_per_cm3": 1e+20, "conduction_bottom_at": "zone-boundary point k = (0, 0.5, 0)", "distance_to_the_next_conduction_band_eV": 0.37, "hole_mass_mₑ": 10, "hole_masses_by_direction_mₑ": {"at 9° from [1−10]": 4.3, "at 15° from [111]": 29, "at 18° from [11−1]": 40}, "hole_density_of_states_mass_mₑ": 16, "effective_density_of_valence_states_at_300_K_per_cm3": 1.6e+21, "valence_top_at": "near k = (0.26, −0.29, 0.14)", "distance_to_the_next_valence_band_eV": 0.51}, "structure": {"cell": {"a": 4.939, "b": 7.298, "c": 7.568, "alpha": 94.89, "beta": 78.79, "gamma": 76.38}, "sites": [["Pb", "1a", 0, 0, 0], ["As", "2i", 0.3822, 0.3241, 0.259], ["H", "2i", 0.0927, 0.3516, 0.799], ["F", "2i", 0.0797, 0.4268, 0.1764], ["F", "2i", 0.1783, 0.3158, 0.4648], ["F", "2i", 0.1826, 0.2227, 0.8054], ["F", "2i", 0.3403, 0.0969, 0.1784], ["F", "2i", 0.3055, 0.7997, 0.6835], ["F", "2i", 0.4059, 0.6891, 0.9614], ["F", "2i", 0.4322, 0.5413, 0.3203]], "relaxed_in": "r²SCAN+rVV10", "starting_structure": "a guess, made by putting other elements into another crystal's structure, and relaxing or resizing it with learned potentials"}, "ground_state": {"method": "r²SCAN+rVV10", "program": "dft", "energy_above_hull_meV_per_atom": 15, "magnetic_order": "none"}, "notes_on_the_results": {"notes": ["The valence band comes within 0.02 eV of its top at a point near k = (−0.29, 0.18, 0.09) too.", "The remaining notes are on the crystal's structure and ground state.", "The crystal's relaxation moved far from the starting structure."], "on_the_method": {"known_error": "We have no test on bands as narrow as its holes', whose masses depend strongly on the functional, and whose real carriers often hop as small polarons."}}, "run_times": {"this_property": ["r²SCAN+rVV10 single point with band energies, 6 runs (19 atoms, 45 k-points): from 10 s to 23 s (both of those: bands at 320 k-points) on 16 vCPUs, summing to 1.7 min.", "BoltzTraP2, band interpolation and Boltzmann transport (19 atoms, 3 bands, 638 irreducible k-points): 11 s on 4 vCPUs (AMD EPYC).", "Together these used 27 vCPU-minutes."]}}